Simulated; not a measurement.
{"material": "amorphous Si₄₉Sr₂₆Mg₂₅ oxide", "family": "silicate, aluminate and oxynitride glasses", "design": {"Al": 0, "Mg": 25, "Sr": 26, "La": 0, "Y": 0, "Sc": 0, "Ta": 0, "Ti": 0, "nitrogen": 0}, "nominal_atomic_percent": {"Si": 19.68, "Sr": 10.44, "Mg": 10.04, "O": 59.84}, "method": "One small cell of this glass, which a learned potential quenched from the melt. r²SCAN in the DFT code relaxed the atoms without spin, in a cell whose volume the potential had set, and HSE06 was run on the result. A gap lies between a cell's highest filled and lowest empty levels at Γ, so tail and defect states count. The formation energy is from the elements' crystals and O₂ and N₂ molecules, with no correction. The quench is many orders of magnitude faster than any real melt's, and the glass has no hydrogen or pores, so a deposited film may be denser or lighter. This composition may crystallise or unmix when it is really melted.", "check_against_measurements": "None of these values has been checked against measurements.", "atoms_in_the_cell": {"Mg": 8, "O": 48, "Si": 16, "Sr": 8}, "shows_crystalline_order": false, "formation_energy_ev_per_atom": -3.042, "r2scan_gap_ev": 4.356, "hse06_gap_ev": 5.432, "relaxation": {"converged": true, "steps": 10, "energy_change_ev": -0.095, "largest_force_left_ev_per_angstrom": 0.054}, "structure_from_the_learned_potential": {"cubic_cell_side_angstrom": 10.389, "positions_angstrom": {"Mg": [[8.031, 9.46, 1.884], [7.512, 9.609, 7.628], [4.1, 0.938, 7.034], [9.327, 1.558, 9.64], [2.895, 4.659, 8.975], [5.13, 3.598, 6.462], [7.35, 5.65, 5.693], [0.752, 1.458, 2.534]], "O": [[2.041, 8.459, 4.152], [9.34, 8.394, 0.932], [7.448, 7.605, 5.989], [1.997, 7.001, 6.892], [4.236, 9.881, 3.729], [5.307, 3.866, 2.187], [4.75, 10.136, 0.511], [1.592, 8.486, 0.378], [6.676, 4.774, 7.338], [3.626, 6.437, 4.793], [7.682, 3.097, 9.045], [7.717, 1.003, 1.774], [4.649, 7.422, 6.851], [5.469, 2.131, 7.873], [9.836, 7.581, 4.867], [9.25, 5.085, 5.454], [10.215, 8.37, 8.749], [2.343, 1.508, 7.916], [7.488, 0.621, 9.043], [7.845, 9.021, 3.777], [7.763, 3.574, 2.492], [8.919, 9.756, 6.196], [6.47, 8.322, 1.282], [5.81, 8.507, 9.013], [3.466, 9.567, 8.01], [9.691, 5.719, 2.789], [5.731, 2.269, 0.117], [6.663, 5.79, 3.614], [1.218, 3.916, 8.384], [0.151, 0.147, 10.259], [2.569, 6.705, 2.242], [9.888, 2.533, 1.145], [1.158, 2.783, 5.925], [6.384, 3.516, 4.795], [1.248, 5.812, 4.33], [3.547, 3.724, 0.203], [2.069, 0.095, 2.287], [5.996, 4.837, 10.066], [10.07, 1.846, 7.824], [5.693, 9.844, 6.761], [2.024, 0.535, 4.872], [8.368, 5.642, 9.303], [3.804, 2.325, 5.546], [1.961, 5.975, 10.168], [9.511, 1.808, 3.56], [2.037, 2.738, 3.403], [4.087, 7.554, 0.303], [3.759, 4.966, 7.152]], "Si": [[8.52, 8.547, 5.17], [2.645, 9.929, 3.67], [6.493, 4.213, 3.335], [6.515, 1.906, 9.081], [2.351, 6.886, 3.862], [5.104, 3.745, 0.534], [1.134, 2.525, 7.589], [4.847, 8.805, 7.688], [2.545, 7.198, 0.628], [8.673, 2.228, 2.228], [7.186, 4.68, 8.864], [9.991, 6.013, 4.328], [5.305, 8.672, 0.223], [3.412, 6.398, 6.489], [0.033, 8.917, 10.254], [2.327, 2.212, 4.906]], "Sr": [[1.234, 4.467, 1.742], [7.981, 6.34, 1.256], [8.898, 2.505, 5.749], [5.339, 1.131, 2.373], [2.615, 0.414, 10.122], [0.022, 6.035, 8.05], [1.048, 9.341, 6.844], [5.633, 8.036, 4.31]]}}, "structure_relaxed_by_dft": {"cubic_cell_side_angstrom": 10.389, "positions_angstrom": {"Mg": [[8.044, 9.434, 1.886], [7.538, 9.533, 7.608], [4.079, 0.953, 7.074], [9.289, 1.535, 9.653], [2.906, 4.682, 8.981], [5.133, 3.596, 6.436], [7.397, 5.719, 5.723], [0.77, 1.455, 2.662]], "O": [[2.045, 8.496, 4.148], [9.325, 8.363, 0.916], [7.495, 7.67, 6.019], [2.008, 7.031, 6.901], [4.252, 9.904, 3.761], [5.35, 3.883, 2.159], [4.726, 10.122, 0.516], [1.576, 8.482, 0.348], [6.692, 4.762, 7.292], [3.618, 6.459, 4.787], [7.684, 3.089, 9.039], [7.781, 0.983, 1.696], [4.662, 7.438, 6.846], [5.461, 2.149, 7.866], [9.797, 7.618, 4.771], [9.253, 5.13, 5.441], [10.173, 8.312, 8.724], [2.299, 1.489, 7.935], [7.477, 0.606, 8.994], [7.798, 9.084, 3.79], [7.803, 3.54, 2.514], [8.959, 9.805, 6.169], [6.463, 8.313, 1.297], [5.805, 8.502, 9.028], [3.468, 9.566, 8.021], [9.669, 5.705, 2.755], [5.749, 2.259, 0.106], [6.683, 5.723, 3.718], [1.236, 3.926, 8.401], [0.117, 0.109, 10.18], [2.547, 6.738, 2.256], [9.949, 2.509, 1.197], [1.124, 2.785, 5.953], [6.352, 3.351, 4.743], [1.224, 5.859, 4.331], [3.573, 3.729, 0.188], [2.1, 0.134, 2.289], [6.001, 4.828, 10.023], [10.035, 1.888, 7.853], [5.708, 9.844, 6.787], [2.009, 0.562, 4.867], [8.381, 5.633, 9.255], [3.772, 2.34, 5.595], [1.967, 5.96, 10.2], [9.473, 1.727, 3.591], [2.018, 2.789, 3.452], [4.077, 7.55, 0.314], [3.769, 4.981, 7.137]], "Si": [[8.531, 8.608, 5.149], [2.663, 9.959, 3.681], [6.52, 4.157, 3.355], [6.518, 1.897, 9.056], [2.336, 6.925, 3.872], [5.129, 3.737, 0.514], [1.11, 2.53, 7.615], [4.852, 8.817, 7.699], [2.533, 7.209, 0.633], [8.708, 2.193, 2.237], [7.2, 4.67, 8.83], [9.971, 6.037, 4.286], [5.298, 8.664, 0.237], [3.415, 6.421, 6.491], [0.003, 8.884, 10.22], [2.306, 2.243, 4.943]], "Sr": [[1.249, 4.478, 1.765], [7.965, 6.316, 1.201], [8.839, 2.414, 5.766], [5.406, 1.093, 2.371], [2.583, 0.41, 10.152], [0.008, 6.014, 7.929], [1.07, 9.403, 6.912], [5.634, 8.04, 4.331]]}}, "run_times": ["a learned potential's quench at 7 K/ps in LAMMPS, 4 melts to a run, 4 runs (401 to 403 atoms): 3,832 to 3,905 s each on 4 vCPUs (AMD EPYC).", "a learned potential's quench of 6 small cells in LAMMPS (80 atoms): 208 s on 4 vCPUs (AMD EPYC).", "r²SCAN relaxation, 6 runs (77 to 82 atoms): 28 to 136 s each on 16 vCPUs (AMD EPYC, Intel Xeon).", "r²SCAN single point, 6 runs (77 to 82 atoms): 6 to 15 s each on 16 vCPUs (AMD EPYC, Intel Xeon).", "HSE06 single point, 6 runs (77 to 82 atoms): 13 to 55 s each on 16 vCPUs (AMD EPYC, Intel Xeon)."]}